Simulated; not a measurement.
{"material": "Pnma BiCuS₂(001) on R-3m Sr₂NI(10-14)", "family": "junctions of semiconductors and insulators", "design": {"substrate": "Sr2NI", "film": "BiCuS2", "fit": 1}, "method": "One abrupt interface between two stoichiometric slabs in vacuum, at 0 K, with the film strained to the substrate. Indices are on the axes of each space group's standard setting. Each crystal was relaxed beforehand in r²SCAN+rVV10 in VASP. The learned potential PET-MAD ranked its faces and endings, and with D3 chose the arrangement, and but for magnetic metals and some other magnets set the film's thinning and inner displacements and each slab's far face, which DFT holds as they are. r²SCAN+rVV10 in our DFT code (PAW, 480 eV, dipole correction) relaxed up to 6 Å on each side of the interface, and the same atoms of each slab alone, for up to three pairs of endings. The values are those of the pair with the highest work of separation less the cost of its two cuts, which is the potential's less what the bare slabs gain in DFT. Band edges are those of the unstrained bulk crystals in HSE06, plus any spin–orbit shift, lined up by the atoms' potentials in each slab's middle, and followed to the interface along any field there. The spin–orbit shifts of BiCuS₂ are HSE06's own, on that build. They're how far the whole zone's edges move, against the mean potential, when the coupling is turned on. The spin–orbit shifts of Sr₂NI are from r²SCAN in VASP.", "check_against_measurements": {"summary": "The valence offsets were compared with published measurements on 103 pairs, whatever face was measured, and the conduction offsets on 40, many of them derived from measured gaps. They were 0.91 and 0.93 eV off (root mean square). Half of the valence offsets were within 0.38 eV, but 19 missed by over 1 eV, and the worst by 3.9 eV. Sorted afterwards, those with a face that is said to be made neutral by a partly filled plane, or with a warning of a field, did no better than predicting no change, and those with a gap of over 6 eV were about 1.2 eV off. The work and the dipole are unchecked. About a fifth of the library was added after this comparison: most of its magnets, ordered alloys and semimetals, every crystal of over 24 atoms, and those with Pr, Nd or a noble gas.", "properties": {"valence offset": {"bar": "missed, with a mean error in a change of 0.92 eV, against a bar of 0.35 and 1.76 for predicting no change", "least_change_taken_as_resolved": "0.95 eV"}, "conduction offset": {"bar": "missed, with a mean error in a change of 0.70 eV, against a bar of 0.35 and 1.42 for predicting no change", "least_change_taken_as_resolved": "0.95 eV"}}}, "known_limit": "Our DFT code often warns that a k-mesh, which is shifted off Γ, lacks the crystal's symmetry. For 107 bulk crystals with that warning, the HSE06 gaps were within 0.1 eV of VASP's. Its effect on the slabs is untested.", "warnings": ["Nothing tests how far the two crystals would react in time, or whether this interface could be grown. Other faces, endings or oxygen contents can give very different values."], "caution": "Some of these results are doubtful; see the notes after them.", "substrate": {"formula": "Sr2NI", "space_group": "R-3m", "lattice_lengths_A": [4.003, 4.003, 23.135], "face": "(10-14)", "cells_in_the_ending": 1, "outer_planes_before_relaxing": "Sr, NI at 0.3 Å, Sr at 0.6 Å, Sr at 3.0 Å", "on_the_relaxed_bare_face": "each element's outermost atom lies at a depth of 0.0 Å for I, 0.2 Å for Sr and 0.7 Å for N", "hse06_gap_eV": 2.8, "r2scan_rvv10_gap_without_spin_orbit_coupling_eV": 2.2, "spin_orbit_coupling_included": true, "bare_ionisation_energy_eV": 4.11, "bare_electron_affinity_eV": 1.31}, "film": {"formula": "BiCuS2", "space_group": "Pnma", "lattice_lengths_A": [6.179, 3.892, 14.384], "face": "(001)", "cells_in_the_ending": 1, "outer_planes_before_relaxing": "CuS, S at 1.2 Å, Bi at 1.7 Å", "on_the_relaxed_bare_face": "each element's outermost atom lies at a depth of 0.0 Å for S, 0.7 Å for Cu and 1.7 Å for Bi", "note": "The lattice lengths are the unstrained crystal's, and the bare levels the strained film's.", "hse06_gap_eV": 1.08, "r2scan_rvv10_gap_without_spin_orbit_coupling_eV": 0.73, "spin_orbit_coupling_included": true, "bare_ionisation_energy_eV": 6.0, "bare_electron_affinity_eV": 4.92}, "fit": "3 cells of BiCuS₂(001) on 2 of Sr₂NI(10-14), with [010] along [1-210], in 72.0 Å² and 152 atoms; the film is strained by +2.9% and −3.0% in the plane and −0.4% along its normal", "values": {"valence_offset_eV": -0.0, "conduction_offset_eV": -1.72, "work_of_separation_J_per_m2": 0.85, "shortest_distance_across_A": 1.76, "interface_dipole_eV": 1.89, "alignment": "between types I and II, as the two valence edges are nearly level"}, "standard_errors": {}, "definitions": {"valence_offset_eV": "The film's valence edge less the substrate's.", "conduction_offset_eV": "The film's conduction edge less the substrate's.", "work_of_separation_J_per_m2": "The energy to part the interface into two relaxed slabs, with the film still strained.", "shortest_distance_across_A": "The shortest distance between an atom of the substrate and one of the film.", "interface_dipole_eV": "How far joining raises the film's levels against the substrate's, from where a common vacuum level puts them."}, "search": ["the learned potential PET-MAD, with D3's dispersion, relaxed 32 placings, and has a work of separation of 0.92 J/m² for this one", "Sr₂NI ends, before relaxing and in one cell of its face, in Sr, NI at 0.3 Å, Sr at 0.6 Å, Sr at 3.0 Å", "BiCuS₂ ends, before relaxing and in one cell of its face, in CuS, S at 1.2 Å, Bi at 1.7 Å"], "other_endings": [], "bonding": "shortest distance across 1.76 Å (S–N, the film's atom first); contacts within 1.17 times their covalent radii and 0.7 Å of both atoms' shortest: S–N 1.4 per nm² at 1.76 Å, Cu–N 1.4 per nm² at 1.89 Å, S–Sr 4.2 per nm² at 3.04–3.26 Å, Cu–I 1.4 per nm² at 3.14 Å, Cu–Sr 1.4 per nm² at 3.36 Å", "structure": {"cell_A": [[4.003, 0.0, 0.0], [0.0, 17.982, 0.0], [0.0, 0.0, 60.48]], "symbols": "Sr N I Sr Sr N I Sr Sr N I Sr Sr N I Sr Sr N I Sr Sr N I Sr Sr N I Sr Sr N I Sr Sr N I Sr Sr N I Sr Sr N I Sr Sr N I Sr Sr N I Sr Sr N I Sr S Cu S Bi Bi S Cu S S Cu S Bi Bi S Cu S S Cu S Bi Bi S Cu S S Cu S Bi Bi S Cu S S Cu S Bi Bi S Cu S S Cu S Bi Bi S Cu S S Cu S Bi Bi S Cu S S Cu S Bi Bi S Cu S S Cu S Bi Bi S Cu S S Cu S Bi Bi S Cu S S Cu S Bi Bi S Cu S S Cu S Bi Bi S Cu S", "substrate_atoms": 56, "positions_from_the_learned_potential_A": [[2.0, 5.63, 6.71], [4.0, 7.15, 7.18], [4.0, 2.68, 6.54], [2.0, 17.93, 7.24], [4.0, 7.33, 9.64], [2.0, 0.1, 9.88], [2.0, 4.5, 9.83], [0.0, 1.79, 10.13], [2.0, 0.14, 12.51], [4.0, 1.86, 12.83], [4.0, 6.36, 12.83], [2.0, 3.58, 13.14], [0.0, 1.92, 15.49], [2.0, 3.64, 15.8], [2.0, 8.14, 15.8], [4.0, 5.37, 16.12], [2.0, 3.71, 18.46], [4.0, 5.43, 18.78], [4.0, 0.93, 18.78], [2.0, 7.15, 19.09], [0.0, 5.52, 21.43], [1.99, 7.25, 21.69], [2.01, 2.68, 21.85], [4.0, 8.95, 21.92], [2.0, 7.34, 24.5], [0.1, 0.01, 24.74], [3.97, 4.78, 24.59], [2.12, 1.69, 25.28], [2.0, 14.62, 6.71], [4.0, 16.14, 7.18], [4.0, 11.67, 6.54], [2.0, 8.93, 7.24], [4.0, 16.32, 9.64], [2.0, 9.09, 9.88], [2.0, 13.49, 9.83], [0.0, 10.78, 10.13], [2.0, 9.13, 12.51], [4.0, 10.85, 12.83], [4.0, 15.35, 12.83], [2.0, 12.58, 13.14], [0.0, 10.91, 15.49], [2.0, 12.64, 15.8], [2.0, 17.13, 15.8], [4.0, 14.36, 16.12], [2.0, 12.7, 18.46], [4.0, 14.42, 18.78], [4.0, 9.92, 18.78], [2.0, 16.14, 19.09], [0.0, 14.5, 21.46], [2.01, 16.21, 21.79], [1.99, 11.7, 21.69], [0.03, 17.91, 22.18], [2.0, 16.18, 24.58], [3.98, 9.26, 24.33], [3.99, 13.45, 24.59], [2.03, 10.87, 25.01], [0.53, 17.96, 53.94], [0.53, 14.08, 53.24], [2.53, 14.97, 52.77], [2.53, 17.47, 52.27], [0.52, 14.26, 50.27], [0.53, 16.76, 49.8], [2.53, 17.37, 48.77], [2.53, 13.64, 48.64], [2.53, 16.64, 46.6], [2.53, 14.37, 46.48], [0.53, 13.72, 45.45], [0.52, 17.2, 44.93], [2.53, 14.49, 43.15], [2.53, 17.97, 42.63], [0.53, 17.33, 41.61], [0.53, 15.06, 41.48], [0.53, 0.08, 39.44], [0.53, 14.33, 39.31], [2.53, 14.98, 38.29], [2.53, 17.49, 37.77], [0.53, 14.21, 35.99], [0.53, 16.72, 35.46], [2.53, 17.37, 34.44], [2.53, 13.64, 34.31], [2.53, 16.64, 32.27], [2.53, 14.37, 32.15], [0.54, 13.77, 31.09], [0.49, 17.15, 30.55], [2.51, 14.38, 28.79], [2.52, 0.08, 28.33], [3.96, 17.58, 26.61], [0.53, 15.43, 27.37], [0.53, 5.97, 53.94], [0.53, 2.09, 53.24], [2.53, 2.98, 52.77], [2.53, 5.49, 52.27], [0.52, 2.27, 50.27], [0.53, 4.77, 49.8], [2.53, 5.38, 48.77], [2.53, 1.66, 48.64], [2.53, 4.65, 46.6], [2.53, 2.39, 46.48], [0.53, 1.73, 45.45], [0.52, 5.22, 44.93], [2.53, 2.5, 43.15], [2.53, 5.99, 42.63], [0.53, 5.34, 41.61], [0.53, 3.07, 41.48], [0.53, 6.07, 39.44], [0.53, 2.34, 39.31], [2.53, 2.99, 38.29], [2.53, 5.5, 37.77], [0.53, 2.22, 35.99], [0.53, 4.73, 35.46], [2.53, 5.38, 34.44], [2.53, 1.66, 34.31], [2.53, 4.65, 32.27], [2.53, 2.39, 32.15], [0.52, 1.67, 31.24], [0.52, 5.27, 30.63], [2.48, 2.49, 29.16], [2.16, 6.31, 27.84], [0.14, 5.32, 27.69], [0.46, 3.07, 27.43], [0.53, 11.97, 53.94], [0.53, 8.08, 53.24], [2.53, 8.97, 52.77], [2.53, 11.48, 52.27], [0.52, 8.26, 50.27], [0.53, 10.77, 49.8], [2.53, 11.38, 48.77], [2.53, 7.65, 48.64], [2.53, 10.64, 46.6], [2.53, 8.38, 46.48], [0.53, 7.73, 45.45], [0.52, 11.21, 44.93], [2.53, 8.5, 43.15], [2.53, 11.98, 42.63], [0.53, 11.33, 41.61], [0.53, 9.07, 41.48], [0.53, 12.06, 39.44], [0.53, 8.33, 39.31], [2.53, 8.99, 38.29], [2.53, 11.5, 37.77], [0.53, 8.22, 35.99], [0.53, 10.73, 35.46], [2.53, 11.38, 34.44], [2.53, 7.65, 34.31], [2.53, 10.64, 32.27], [2.53, 8.38, 32.15], [0.56, 7.72, 31.22], [0.5, 11.22, 30.65], [2.12, 8.7, 28.88], [2.31, 11.78, 27.92], [0.23, 10.45, 27.81], [0.05, 8.91, 26.02]], "relaxed_positions_A": [[2.0, 5.63, 6.71], [4.0, 7.15, 7.18], [4.0, 2.68, 6.54], [2.0, 17.93, 7.24], [4.0, 7.33, 9.64], [2.0, 0.1, 9.88], [2.0, 4.5, 9.83], [0.0, 1.79, 10.13], [2.0, 0.14, 12.51], [4.0, 1.86, 12.83], [4.0, 6.36, 12.83], [2.0, 3.58, 13.14], [0.0, 1.92, 15.49], [2.0, 3.64, 15.8], [2.0, 8.14, 15.8], [4.0, 5.37, 16.12], [2.0, 3.71, 18.46], [4.0, 5.43, 18.78], [4.0, 0.93, 18.78], [2.0, 7.15, 19.09], [-0.0, 5.51, 21.43], [1.99, 7.24, 21.71], [1.99, 2.68, 21.86], [4.0, 8.95, 21.9], [2.0, 7.36, 24.43], [0.04, 0.01, 24.72], [3.95, 4.77, 24.63], [2.05, 1.72, 25.2], [2.0, 14.62, 6.71], [4.0, 16.14, 7.18], [4.0, 11.67, 6.54], [2.0, 8.93, 7.24], [4.0, 16.32, 9.64], [2.0, 9.09, 9.88], [2.0, 13.49, 9.83], [0.0, 10.78, 10.13], [2.0, 9.13, 12.51], [4.0, 10.85, 12.83], [4.0, 15.35, 12.83], [2.0, 12.58, 13.14], [0.0, 10.91, 15.49], [2.0, 12.64, 15.8], [2.0, 17.13, 15.8], [4.0, 14.36, 16.12], [2.0, 12.7, 18.46], [4.0, 14.42, 18.78], [4.0, 9.92, 18.78], [2.0, 16.14, 19.09], [-0.01, 14.48, 21.44], [1.99, 16.19, 21.81], [1.99, 11.7, 21.72], [-0.01, 17.89, 22.13], [1.95, 16.17, 24.53], [3.98, 9.2, 24.31], [3.97, 13.45, 24.63], [2.04, 10.85, 25.01], [0.56, 17.96, 54.0], [0.56, 14.08, 53.3], [2.56, 14.97, 52.83], [2.57, 17.48, 52.33], [0.56, 14.26, 50.33], [0.56, 16.76, 49.86], [2.56, 17.37, 48.83], [2.56, 13.64, 48.71], [2.56, 16.64, 46.67], [2.56, 14.38, 46.54], [0.56, 13.72, 45.51], [0.56, 17.21, 44.99], [2.56, 14.49, 43.21], [2.56, 17.98, 42.69], [0.56, 17.33, 41.67], [0.56, 15.06, 41.54], [0.56, 0.08, 39.51], [0.56, 14.33, 39.38], [2.56, 14.98, 38.35], [2.57, 17.49, 37.83], [0.56, 14.21, 36.05], [0.56, 16.72, 35.53], [2.56, 17.37, 34.5], [2.56, 13.64, 34.38], [2.56, 16.64, 32.34], [2.56, 14.38, 32.21], [0.56, 13.75, 31.13], [0.51, 17.15, 30.6], [2.52, 14.35, 28.76], [2.62, 0.04, 28.43], [3.88, 17.62, 26.57], [0.56, 15.47, 27.39], [0.56, 5.98, 54.0], [0.56, 2.09, 53.3], [2.56, 2.98, 52.83], [2.57, 5.49, 52.33], [0.56, 2.27, 50.33], [0.56, 4.78, 49.86], [2.56, 5.38, 48.83], [2.56, 1.66, 48.71], [2.56, 4.65, 46.67], [2.56, 2.39, 46.54], [0.56, 1.73, 45.51], [0.56, 5.22, 44.99], [2.56, 2.5, 43.21], [2.56, 5.99, 42.69], [0.56, 5.34, 41.67], [0.56, 3.07, 41.54], [0.56, 6.07, 39.51], [0.56, 2.34, 39.38], [2.56, 2.99, 38.35], [2.57, 5.5, 37.83], [0.56, 2.23, 36.05], [0.56, 4.74, 35.53], [2.56, 5.38, 34.5], [2.56, 1.66, 34.38], [2.56, 4.65, 32.34], [2.56, 2.39, 32.21], [0.56, 1.68, 31.28], [0.58, 5.31, 30.68], [2.52, 2.47, 29.18], [2.24, 6.23, 28.01], [0.22, 5.27, 27.72], [0.5, 3.03, 27.46], [0.56, 11.97, 54.0], [0.56, 8.08, 53.3], [2.56, 8.98, 52.83], [2.57, 11.48, 52.33], [0.56, 8.26, 50.33], [0.56, 10.77, 49.86], [2.56, 11.38, 48.83], [2.56, 7.65, 48.71], [2.56, 10.65, 46.67], [2.56, 8.38, 46.54], [0.56, 7.73, 45.51], [0.56, 11.21, 44.99], [2.56, 8.5, 43.21], [2.56, 11.98, 42.69], [0.56, 11.33, 41.67], [0.56, 9.07, 41.54], [0.56, 12.06, 39.51], [0.56, 8.33, 39.38], [2.56, 8.99, 38.35], [2.57, 11.5, 37.83], [0.56, 8.22, 36.05], [0.56, 10.73, 35.53], [2.56, 11.38, 34.5], [2.56, 7.65, 34.38], [2.56, 10.65, 32.34], [2.56, 8.38, 32.21], [0.57, 7.74, 31.3], [0.54, 11.22, 30.68], [2.21, 8.69, 28.88], [2.32, 11.8, 27.99], [0.27, 10.46, 27.84], [0.08, 8.95, 26.04]], "largest_force_eV_per_A": 0.054}, "notes_on_the_results": {"warnings": ["The joined cell has rearranged, moving an atom of S in BiCuS₂ by 1.3 Å, and another search could end elsewhere.", "The comparison with measurements had no search of the whole zone, and took every spin–orbit shift from r²SCAN, so it doesn't test how the edges of BiCuS₂ are found here."]}, "run_times": ["structure search with the learned potential PET-MAD and D3 (152 atoms): 179 s on 16 vCPUs (Intel Xeon).", "r²SCAN+rVV10 potentials and edges of a bulk crystal in our DFT code, 2 runs (4 to 16 atoms): 5 to 9 s each on 16 vCPUs (AMD EPYC).", "HSE06 band edges of a bulk crystal in our DFT code (4 atoms): 7 s on 16 vCPUs (AMD EPYC).", "HSE06 band edges of a bulk crystal in our DFT code (16 atoms): 8 s on 60 vCPUs (AMD EPYC).", "r²SCAN+rVV10 relaxation of a slab in our DFT code, 3 runs (56 to 152 atoms): 50 to 2,137 s each on 16 vCPUs (AMD EPYC, Intel Xeon).", "r²SCAN+rVV10 single point of a slab in our DFT code, 3 runs (56 to 152 atoms): 47 to 549 s each on 16 vCPUs (AMD EPYC, Intel Xeon).", "HSE06 band edges of Sr₂NI, at listed points and over the zone, in our DFT code (4 atoms): 15 s on 16 vCPUs (AMD EPYC).", "HSE06 band edges of BiCuS₂, at listed points and over the zone, in our DFT code (16 atoms): 25 s on 16 vCPUs (AMD EPYC).", "HSE06 band edges of BiCuS₂ over the zone, without and with spin–orbit coupling, each started from r²SCAN, in our DFT code (16 atoms): 782 s on 16 vCPUs (Intel Xeon)."]}